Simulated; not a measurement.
{"formula": "MgCm2IrO6", "space_group": "P2_1/c", "property": "Bader charges", "method": {"name": "r²SCAN, with Bader's analysis of the density", "program": "our DFT code", "known_error": "In our tests on over 100 crystals, our DFT code's and VASP's mean charges of an element differed by 0.01 e in the median, and by about 0.3 e at most, in perchlorates, where our DFT code's match a calculation with all the electrons."}, "notes": ["A Bader charge is not an oxidation state: in a salt it's usually smaller, and in an alloy it also counts how the atoms share the space.", "Our own script averages the atoms' charges, and gives any maximum of the density on a bond between two like atoms of a non-metal or metalloid to those atoms.", "Electrons between the atoms, as in an electride, count as an atom's unless the density has a maximum there.", "The values leave out spin–orbit coupling.", "The remaining notes are on the crystal's structure and ground state.", "Nearly all the compounds of Cm from which the hull is built are copies of like elements' compounds, so a missing competing phase is likelier than usual.", "Without a U, r²SCAN can turn an insulating oxide or halide with moments into a metal.", "The magnetic orders were compared without spin–orbit coupling, which is strong on Ir, and can change which is lowest.", "r²SCAN can give a metal moments that are too large, or that the real one lacks, and can choose the wrong order."], "caution": "The crystal's structure or ground state is in some doubt; see the notes after the results.", "structure": {"cell": {"a": 5.418, "b": 5.728, "c": 9.456, "beta": 125.07}, "sites": [["Mg", "2a", 0, 0, 0], ["Cm", "4e", 0.2675, 0.065, 0.7481], ["Ir", "2d", 0.5, 0, 0.5], ["O", "4e", 0.1511, 0.0303, 0.2527], ["O", "4e", 0.2492, 0.7019, 0.0535], ["O", "4e", 0.3637, 0.2047, 0.0526]], "relaxed_in": "r²SCAN", "starting_structure": "a guess, made by putting other elements into another crystal's structure, with its cell estimated from like compounds, by learned potentials and a fit to DFT's volumes"}, "values": {"mean_charges_e": {"Mg": 1.76, "Cm": 2.13, "Ir": 1.67, "O": -1.28}, "mean_basin_volumes_Å3": {"Mg": 4.4, "Cm": 16.2, "Ir": 11.9, "O": 11.9}}, "ground_state": {"method": "r²SCAN", "program": "our DFT code", "energy_above_hull_meV_per_atom": 3, "magnetic_order": "ferrimagnetic", "kind_of_order_is_decided_in_this_method": false}, "notes_on_the_results": {"notes": ["The remaining notes are on the crystal's structure and ground state.", "The magnetic order is undecided, since the lowest states are too close to rank with confidence.", "The gap depends on the order: in r²SCAN and on the same k-points, another state, with opposed spins and no net moment, has a gap of 0.21 eV.", "Spin–orbit coupling takes the ground state's density of states at the Fermi level from 0.15 to 0.18 per eV per atom."]}, "run_times": {"this_property": ["Our DFT code, r²SCAN single point with Bader charges (20 atoms, 420 k-points, spin-polarised): 2.5 min on 16 vCPUs (Intel Xeon)."]}}